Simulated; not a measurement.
{"subject": "Segregation of Sb to the Σ3 (110) twist boundary of Mo (bcc)", "series": ["Guests at the Σ3 (110) twist boundary of Mo (bcc), in which the guest changes", "Sb at the grain boundaries of Mo (bcc), in which the boundary changes", "Sb at the Σ3 (110) twist boundary of bcc metals, in which the host changes"], "method": "Plane-wave PAW r²SCAN, at a cutoff of 450 eV, with no spin–orbit coupling, zero-point energy or entropy. The periodic cell has 156 sites and one guest for every 0.84 nm² of the boundary, 9.5 Å from its images. Its size is fixed, and its second boundary, whose atoms are held, is 15.6 Å away. The learned potential PET-MAD proposed forms at the boundary from 27 starts. r²SCAN relaxed 7 of those forms, mostly the likeliest to be lowest. The perfect crystal, in a cell of 128 sites, was searched likewise. The starts had the guest both on sites and in holes, and an atom that it replaces goes to the perfect crystal. The boundary has more symmetry than the whole cell, so some of the forms that were relaxed may be near copies. Only the lowest of any that match is listed. A guest beside a vacancy wasn't tried, and a large one may lie lower there. Relaxations ran to 0.015 eV/Å, looser than the program's default, on 4 k-points with a Gaussian smearing of 0.25 eV. Each energy is a single point on 23 k-points, at a smearing of 0.15 eV, with a search for lower electronic states, extrapolated to no smearing. In those the program solves a few k-points and interpolates to the rest, which isn't its default, and the search's trials take a coarser mesh. The other cells' meshes are about as dense. The other methods are such single points on r²SCAN's lowest structures, scaled to their own volume of Mo: PBEsol (300 eV, lengths × 0.9932) and RPBE (300 eV, lengths × 1.008). Neighbours are an element's atoms up to 1.25 times as far as its nearest. A segregation energy is a form's energy less that of the guest's lowest form in the perfect crystal, so a negative one means that the boundary binds it. Whether the guest would dissolve or precipitate isn't tested.", "known_errors": "In our tests on 14 cases in metals, twice the area moved the lowest segregation energy by 0.04 eV on average (6% of the mean size, and at most 0.20 eV), and the change in the work of separation by 0.05 eV on average (5% of the mean size, and at most 0.39 eV). Harder searches on other potentials found a form over 0.05 eV lower, in the bulk or at the boundary, in none of 40 random cases, and on the faces in 1 of 40.", "lab_check": "This sort missed its lab check, of segregation energies in metals. Differences between guests' enthalpies in one metal were off by 0.43 eV, or 139% of their measured size. The median of three of our higher-energy boundaries stood for a polycrystal. Ours is the lowest site's energy at 0 K, while a measurement is made hot, and averages over many sites.", "clean_boundary": {"method": "r²SCAN", "crystal": "bcc", "sigma": 3, "disorientation_deg": 60.0, "energy_J_m2": 0.673, "excess_volume_A": 0.07, "work_of_separation_J_m2": 5.39, "roomiest_hole_radius_A": 1.93, "roomiest_hole_radius_in_the_bulk_A": 1.76, "repeat_in_coincidence_cells": 1, "found_by": "A search of 2,604 trials on interatomic potentials, ranked by the learned PET-MAD, varied the grains' slide, the boundary's number of atoms and its repeat, at the crystal's composition. r²SCAN relaxed the lowest candidates, and this is the lowest of those that ended soundly, or the simplest that ties with it."}, "in_the_perfect_crystal": [{"form": "in place of Mo", "r²SCAN": {"site_without_the_guest": {"neighbours": "14 Mo at a mean 2.91 Å", "Voronoi_volume_A3": 15.6}, "guest_to_neighbours_A": {"Mo": [2.79, 2.79, 2.79, 2.79, 2.8, 2.8, 2.8, 2.8, 3.15, 3.15, 3.15, 3.15, 3.15, 3.15]}, "guest_Voronoi_volume_A3": 16.5, "largest_move_of_the_host_A": 0.07, "guest_Bader_charge_e": -0.5}}], "at_the_boundary": [{"form": "in place of Mo, 1.2 Å from the plane", "r²SCAN": {"site_without_the_guest": {"neighbours": "13 Mo at a mean 2.89 Å", "Voronoi_volume_A3": 15.8}, "guest_to_neighbours_A": {"Mo": [2.74, 2.76, 2.77, 2.78, 2.8, 2.82, 2.84, 2.86, 3.11, 3.12, 3.14, 3.17, 3.17]}, "guest_Voronoi_volume_A3": 16.7, "largest_move_of_the_host_A": 0.1, "guest_Bader_charge_e": -0.5, "segregation_energy_eV": -0.2}}, {"form": "in place of Mo, 1.1 Å from the plane (the roomiest site)", "r²SCAN": {"site_without_the_guest": {"neighbours": "14 Mo at a mean 2.93 Å", "Voronoi_volume_A3": 16.1}, "guest_to_neighbours_A": {"Mo": [2.79, 2.79, 2.79, 2.79, 2.81, 2.82, 2.82, 2.83, 3.14, 3.16, 3.18, 3.19, 3.21, 3.24]}, "guest_Voronoi_volume_A3": 16.9, "largest_move_of_the_host_A": 0.07, "guest_Bader_charge_e": -0.5, "segregation_energy_eV": -0.13}}, {"form": "in place of Mo, 3.4 Å from the plane (the tightest site)", "r²SCAN": {"site_without_the_guest": {"neighbours": "14 Mo at a mean 2.90 Å", "Voronoi_volume_A3": 15.5}, "guest_to_neighbours_A": {"Mo": [2.78, 2.78, 2.79, 2.79, 2.79, 2.79, 2.8, 2.8, 3.09, 3.1, 3.15, 3.15, 3.16, 3.16]}, "guest_Voronoi_volume_A3": 16.3, "largest_move_of_the_host_A": 0.08, "guest_Bader_charge_e": -0.48, "segregation_energy_eV": 0.09}}], "lowest_form": {"segregation_energy_eV": {"r²SCAN": -0.2, "PBEsol": -0.19, "RPBE": -0.2}, "agreement": "The methods agree on the sign. In r²SCAN, PBEsol and RPBE the boundary binds the guest. They span 0.01 eV, or 5% of the largest."}, "cohesion": {"method": "The cell is parted at the weakest cut that was found for the clean boundary (others may be as weak) by 13 Å of vacuum, with a dipole correction, and relaxed. The change in the work of separation is the guest's energy on the faces less that in its lowest form at the boundary (Rice and Wang's measure), so a positive one strengthens it and a negative one embrittles it. This is ideal brittle parting, with no plasticity, and it matters only as far as the guest gathers there. r²SCAN relaxed 2 of the potential's forms on the faces.", "lab_check": "This sort passed its lab check, of the sign of a guest's effect on cohesion in metals. Most of those measurements are loose, and the size of the change is unchecked.", "with_the_guest_in_its_lowest_form_on_or_just_under_either_face": {"form": "in place of Mo, 0.5 Å beyond the outermost plane of a face", "r²SCAN": {"site_without_the_guest": {"neighbours": "10 Mo at a mean 2.86 Å"}, "guest_off_that_site_A": 0.5, "guest_to_neighbours_A": {"Mo": [2.84, 2.84, 2.86, 2.86, 3.06, 3.06, 3.21, 3.21, 3.41, 3.41]}, "largest_move_of_the_host_A": 0.1, "guest_Bader_charge_e": -0.54, "change_in_work_function_eV": -0.04, "segregation_energy_eV": -2.76}, "change_in_work_of_separation_eV_per_guest": {"r²SCAN": -2.55, "PBEsol": -2.47, "RPBE": -2.42}, "at_this_coverage": {"r²SCAN": {"J_m2": -0.48, "percent_of_the_clean_work": -9.0}}, "agreement": "The methods agree on the sign. In r²SCAN, PBEsol and RPBE it lowers the work of separation of the boundary. They span 0.13 eV, or 5% of the largest."}, "with_the_guest_left_where_that_cut_finds_it": "the same form"}, "structure": {"about": "The lowest form at the boundary, relaxed in r²SCAN, in Å, from the guest outwards. The boundary is normal to z.", "cell": [[7.718, 5.457, 0.0], [-7.718, 5.457, 0.0], [-1.294, -1.03, 29.101]], "atoms": "Sb 0.00 0.00 0.00; Mo -1.34 -0.14 2.38; Mo 2.61 0.88 -0.02; Mo -0.01 2.77 -0.03; Mo -1.34 0.87 -2.27; Mo 1.30 -0.98 -2.28; Mo 0.00 -2.81 -0.04; Mo -2.65 -1.01 0.05; Mo 1.29 -1.06 2.32; Mo 1.26 1.76 -2.22; Mo 1.26 1.70 2.29; Mo -2.60 1.76 0.05; Mo 2.54 -1.89 -0.01; Mo -1.31 -1.87 -2.20; Mo -1.32 2.61 2.36; Mo -1.32 -2.88 2.36; Mo 2.54 3.59 -0.02; Mo -1.31 3.59 -2.22; Mo 3.85 -0.05 -2.22; Mo -0.02 -0.06 -4.46; Mo -3.89 -0.05 -2.22; Mo 1.27 -3.70 -2.23; Mo 3.85 0.74 2.36; Mo 1.27 -3.77 2.29; Mo -3.88 0.75 2.37; Mo -0.03 0.77 4.56; Mo 3.85 -1.99 2.37; Mo -3.88 -1.99 2.35; Mo -0.02 -1.97 4.55; Mo 3.84 2.68 -2.23; Mo 1.27 4.51 -2.24; Mo -0.02 2.68 -4.45; Mo -3.87 2.68 -2.22; Mo 2.56 0.85 -4.46; Mo 5.13 -0.98 0.06; Mo 2.55 -0.15 4.56; Mo -5.17 0.85 -0.01; Mo -2.59 -0.97 -4.45; Mo -0.02 -2.79 -4.45; Mo -2.60 -1.06 4.56; Mo 5.13 1.73 0.05; Mo -0.01 5.44 -0.02; Mo -2.59 1.77 -4.45; Mo 2.56 -1.88 -4.45; Mo -2.60 1.67 4.57; Mo -0.02 3.49 4.56; Mo 2.54 2.58 4.54; Mo 2.55 -2.87 4.56; Mo 2.55 3.57 -4.44; Mo -2.60 -3.79 4.56; Mo -0.02 -4.70 4.56; Mo 6.40 -0.14 2.34; Mo 6.41 0.84 -2.22; Mo 5.12 -0.97 -4.44; Mo -1.30 0.85 -6.68; Mo 1.27 -0.97 -6.68; Mo -5.16 0.85 -4.45; Mo -5.17 -0.14 4.55; Mo -1.31 -0.14 6.78; Mo -6.45 -1.04 2.29; Mo 5.12 -1.06 4.57; Mo 1.26 -1.05 6.77; Mo -0.02 5.40 -4.45; Mo 5.13 1.77 -4.43; Mo 1.27 1.76 -6.68; Mo -1.31 -1.88 -6.68; Mo 1.26 1.67 6.76; Mo -1.31 2.59 6.78; Mo -1.31 -2.87 6.77; Mo -1.31 3.58 -6.67; Mo 3.84 -0.06 -6.67; Mo -3.87 -0.06 -6.67; Mo 1.27 -3.70 -6.67; Mo 3.83 0.77 6.77; Mo -3.88 0.76 6.77; Mo 1.26 -3.78 6.77; Mo 3.83 -1.97 6.78; Mo -3.89 -1.97 6.78; Mo 1.27 4.49 -6.68; Mo 3.84 2.67 -6.68; Mo -3.87 2.67 -6.69; Mo -0.02 -0.06 -8.90; Mo -0.02 0.77 9.01; Mo -0.02 -1.96 9.01; Mo -0.02 2.67 -8.90; Mo 6.41 0.85 -6.68; Mo 2.56 0.84 -8.90; Mo 6.41 -0.14 6.78; Mo -2.59 -0.97 -8.91; Mo -0.02 -2.79 -8.90; Mo 2.55 -0.14 9.00; Mo -6.45 -1.06 6.77; Mo -2.60 -1.05 9.00; Mo -2.59 1.75 -8.91; Mo 2.56 -1.89 -8.90; Mo -2.59 1.68 9.00; Mo -0.02 3.50 9.01; Mo 2.55 2.59 9.00; Mo 2.55 -2.87 9.00; Mo 2.56 3.57 -8.90; Mo -2.59 -3.78 9.00; Mo -0.02 -4.69 9.01; Mo 5.13 -0.97 -8.91; Mo -5.16 0.84 -8.91; Mo -5.17 -0.14 9.00; Mo -0.02 5.40 -8.90; Mo 5.12 -1.05 9.00; Mo 5.13 1.75 -8.91; Mo 1.27 -0.98 -11.12; Mo -1.30 0.84 -11.13; Mo -1.31 -0.14 11.22; Mo 1.27 1.75 -11.11; Mo 1.26 -1.04 11.22; Mo -1.30 -1.89 -11.13; Mo 1.26 1.68 11.22; Mo -1.31 2.59 11.22; Mo -1.31 -2.87 11.22; Mo -1.30 3.57 -11.13; Mo 3.85 -0.06 -11.13; Mo -3.87 -0.06 -11.13; Mo 1.27 -3.71 -11.11; Mo 3.83 0.77 11.21; Mo -3.88 0.77 11.21; Mo 1.26 -3.77 11.22; Mo 3.83 -1.95 11.21; Mo -3.88 -1.95 11.21; Mo 1.27 4.48 -11.12; Mo 3.85 2.66 -11.13; Mo -3.87 2.66 -11.13; Mo 6.42 0.84 -11.13; Mo 6.41 -0.14 11.22; Mo -6.46 -1.04 11.22; Mo -0.01 -0.06 -13.32; Mo -0.02 0.76 13.48; Mo 2.55 0.82 -13.32; Mo -0.01 2.67 -13.32; Mo -0.01 -2.79 -13.32; Mo -0.02 -1.97 13.48; Mo 2.56 -0.14 13.42; Mo -2.59 -0.97 -13.39; Mo 2.55 -1.91 -13.32; Mo -2.60 -1.03 13.41; Mo -2.59 1.76 -13.39; Mo -2.60 1.70 13.41; Mo 2.56 2.59 13.42; Mo -0.02 3.49 13.48; Mo 2.56 -2.87 13.42; Mo 2.55 3.55 -13.32; Mo -2.60 -3.76 13.41; Mo -0.02 -4.69 13.48; Mo -5.17 0.82 -13.32; Mo 5.13 -0.97 -13.39; Mo -5.16 -0.14 13.42; Mo -0.01 5.40 -13.32; Mo 5.12 -1.03 13.41; Mo 5.13 1.76 -13.39"}, "run_times": ["relaxations with the learned potential PET-MAD, which propose the guest's sites, 3 runs (128 to 156 atoms): 62 to 89 s each on 16 vCPUs (Intel Xeon).", "r²SCAN relaxation, 13 runs (128 to 156 atoms): 177 to 1,584 s each on 8 vCPUs (AMD EPYC, Intel Xeon).", "r²SCAN single point, with a search for lower electronic states, in the DFT code, 10 runs (128 to 156 atoms): 340 to 2,740 s each on 16 vCPUs (AMD EPYC, Intel Xeon, Intel Xeon 6975P-C).", "PBEsol stresses of the perfect crystal, for its lattice, in the DFT code (1 atoms): 5 s on 16 vCPUs (AMD EPYC).", "PBEsol single point, with a search for lower electronic states, in the DFT code, 2 runs (128 atoms): 144 to 283 s each on 16 vCPUs (AMD EPYC, Intel Xeon).", "RPBE stresses of the perfect crystal, for its lattice, in the DFT code (1 atoms): 4 s on 16 vCPUs (AMD EPYC).", "RPBE single point, with a search for lower electronic states, in the DFT code, 2 runs (128 atoms): 100 to 684 s each on 16 vCPUs (AMD EPYC, Intel Xeon).", "PBEsol single point, with a search for lower electronic states, in the DFT code, 2 runs (156 atoms): 24 to 33 s each on one H100.", "PBEsol single point, with a search for lower electronic states, in the DFT code, 2 runs (156 atoms): 25 to 29 s each on one H200.", "RPBE single point, with a search for lower electronic states, in the DFT code, 2 runs (156 atoms): 25 to 34 s each on one H100.", "RPBE single point, with a search for lower electronic states, in the DFT code, 2 runs (156 atoms): 22 to 30 s each on one H200.", "r²SCAN relaxation (156 atoms): 14 s on one H200.", "r²SCAN relaxation, 3 runs (156 to 157 atoms): 16 to 20 s each on one H100.", "r²SCAN single point, with a search for lower electronic states, in the DFT code (156 atoms): 82 s on one H200.", "r²SCAN single point, with a search for lower electronic states, in the DFT code, 2 runs (156 to 157 atoms): 89 to 91 s each on one H100."]}